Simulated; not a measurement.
{"series": "Interstitials diffusing along the coincidence interface of Al-terminated θ-CuAl2(001) with TiN(001)", "what_changes": "the moving element", "about": "These values are gathered from the members' own records, and the series may have further members that aren't given here. A pair of members is compared in the methods that have both. The methods disagree on it if two put it in opposite orders, each by more than any stated margin, and it's otherwise too close to tell if one is within that margin. Signs are counted likewise. A percentage is null where the mean size is within the margin. Agreement between methods doesn't show that they're right.", "quantities": [{"quantity": "migration barrier in the easiest direction, in eV", "methods_and_checks": ["r²SCAN forms and saddles in the DFT code, from a learned potential's search, with the other methods as single points on those structures, scaled to their own lattices. They're at 0 K, with one defect in a small periodic cell. Each migration barrier counts from the lowest state in its own cell, so an interface that binds the mover can have a higher one than the crystal and still carry more. A migration barrier leaves out the cost of forming the defect. Antisites weren't sought beside a guest, while one of the host's own defects stands for any small group that was found with that atom less or more. Guests weren't tried inside the liner or cap. This sort missed its lab check, of activation energies along wires' interfaces. Differences between liners or caps were off by 0.39 eV, or 128% of their measured size. Real liners and caps are often amorphous, and ours are crystals."], "members": [{"member": "H as an interstitial", "r²SCAN": 1.12, "PBEsol": 1.1, "RPBE": 0.99}, {"member": "C as an interstitial", "note": "For C as an interstitial, at the interface: its lowest form also has Cu of the clean cell over 0.7 Å from any site, as when the guest pushes an atom aside or takes its place, or the other material flexes.", "r²SCAN": 1.57, "PBEsol": 1.53, "RPBE": 1.33}, {"member": "N as an interstitial", "r²SCAN": 1.88, "PBEsol": 1.81, "RPBE": 1.63}, {"member": "O as an interstitial", "r²SCAN": 2.08, "PBEsol": 1.94, "RPBE": 1.84}, {"member": "the Al interstitial", "note": "At the interface its lowest form is Al on Cu and what that has displaced, which in r²SCAN is 0.00 eV under the lowest listed one with no antisite. In the perfect crystal its lowest form is Al on Cu and what that has displaced, which in r²SCAN is 0.69 eV under the lowest listed one with no antisite. For the Al interstitial, at the interface: its lowest form has an atom on another element's site, and might come apart.", "r²SCAN": 0.29, "PBEsol": 0.27, "RPBE": 0.26}, {"member": "the Cu interstitial", "r²SCAN": 1.78, "PBEsol": 1.7, "RPBE": 1.47}], "agreement": {"margin": 0.05, "all methods": {"on_each_member's_sign": {"agree": 6, "disagree": 0}, "on_each_pair's_order": {"agree": 15, "disagree": 0}}, "PBEsol against r²SCAN": {"on_each_member's_sign": {"agree": 6, "disagree": 0}, "on_each_pair's_order": {"agree": 15, "disagree": 0}, "mean_difference": -0.0617, "mean_absolute_difference_as_percent_of_the_mean_size": 4.2, "mean_absolute_difference_in_changes_between_members_as_percent_of_their_mean_size": 7.1}, "RPBE against r²SCAN": {"on_each_member's_sign": {"agree": 6, "disagree": 0}, "on_each_pair's_order": {"agree": 15, "disagree": 0}, "mean_difference": -0.2, "mean_absolute_difference_as_percent_of_the_mean_size": 13.8, "mean_absolute_difference_in_changes_between_members_as_percent_of_their_mean_size": 15.4}}}, {"quantity": "segregation energy of the lowest state, in eV (negative where it's bound)", "methods_and_checks": ["r²SCAN forms and saddles in the DFT code, from a learned potential's search, with the other methods as single points on those structures, scaled to their own lattices. They're at 0 K, with one defect in a small periodic cell. Each migration barrier counts from the lowest state in its own cell, so an interface that binds the mover can have a higher one than the crystal and still carry more. A migration barrier leaves out the cost of forming the defect. Antisites weren't sought beside a guest, while one of the host's own defects stands for any small group that was found with that atom less or more. Guests weren't tried inside the liner or cap. This sort missed its lab check, of activation energies along wires' interfaces. Differences between liners or caps were off by 0.39 eV, or 128% of their measured size. Real liners and caps are often amorphous, and ours are crystals."], "members": [{"member": "H as an interstitial", "r²SCAN": -0.47, "PBEsol": -0.5, "RPBE": -0.38}, {"member": "C as an interstitial", "note": "For C as an interstitial, at the interface: its lowest form also has Cu of the clean cell over 0.7 Å from any site, as when the guest pushes an atom aside or takes its place, or the other material flexes. ", "r²SCAN": -0.12, "PBEsol": -0.09, "RPBE": -0.08}, {"member": "N as an interstitial", "r²SCAN": 0.03, "PBEsol": -0.08, "RPBE": 0.01}, {"member": "O as an interstitial", "r²SCAN": -0.26, "PBEsol": -0.35, "RPBE": -0.29}, {"member": "the Al interstitial", "note": "At the interface its lowest form is Al on Cu and what that has displaced, which in r²SCAN is 0.00 eV under the lowest listed one with no antisite. In the perfect crystal its lowest form is Al on Cu and what that has displaced, which in r²SCAN is 0.69 eV under the lowest listed one with no antisite. For the Al interstitial, at the interface: its lowest form has an atom on another element's site, and might come apart. For the Al interstitial, in the perfect crystal: its lowest form has an atom on another element's site, and might come apart.", "r²SCAN": -1.04, "PBEsol": -1.06, "RPBE": -0.97}, {"member": "the Cu interstitial", "r²SCAN": -1.54, "PBEsol": -1.49, "RPBE": -1.35}], "agreement": {"margin": 0.05, "all methods": {"on_each_member's_sign": {"agree": 5, "disagree": 0, "too_close_to_tell": 1}, "on_each_pair's_order": {"agree": 14, "disagree": 0, "too_close_to_tell": 1}}, "PBEsol against r²SCAN": {"on_each_member's_sign": {"agree": 5, "disagree": 0, "too_close_to_tell": 1}, "on_each_pair's_order": {"agree": 14, "disagree": 0, "too_close_to_tell": 1}, "mean_difference": -0.0283, "mean_absolute_difference_as_percent_of_the_mean_size": 9.5, "mean_absolute_difference_in_changes_between_members_as_percent_of_their_mean_size": 10.8}, "RPBE against r²SCAN": {"on_each_member's_sign": {"agree": 5, "disagree": 0, "too_close_to_tell": 1}, "on_each_pair's_order": {"agree": 15, "disagree": 0}, "mean_difference": 0.0567, "mean_absolute_difference_as_percent_of_the_mean_size": 12.7, "mean_absolute_difference_in_changes_between_members_as_percent_of_their_mean_size": 13.5}}}, {"quantity": "migration barrier in the easiest direction less the perfect crystal's, in eV", "methods_and_checks": ["r²SCAN forms and saddles in the DFT code, from a learned potential's search, with the other methods as single points on those structures, scaled to their own lattices. They're at 0 K, with one defect in a small periodic cell. Each migration barrier counts from the lowest state in its own cell, so an interface that binds the mover can have a higher one than the crystal and still carry more. A migration barrier leaves out the cost of forming the defect. Antisites weren't sought beside a guest, while one of the host's own defects stands for any small group that was found with that atom less or more. Guests weren't tried inside the liner or cap. This sort missed its lab check, of activation energies along wires' interfaces. Differences between liners or caps were off by 0.39 eV, or 128% of their measured size. Real liners and caps are often amorphous, and ours are crystals."], "members": [{"member": "H as an interstitial", "r²SCAN": 1.03, "PBEsol": 1.1, "RPBE": 0.87}, {"member": "C as an interstitial", "note": "For C as an interstitial, at the interface: its lowest form also has Cu of the clean cell over 0.7 Å from any site, as when the guest pushes an atom aside or takes its place, or the other material flexes. ", "r²SCAN": 0.72, "PBEsol": 0.81, "RPBE": 0.56}, {"member": "N as an interstitial", "r²SCAN": 0.11, "PBEsol": 0.25, "RPBE": 0.14}, {"member": "O as an interstitial", "r²SCAN": 0.72, "PBEsol": 0.76, "RPBE": 0.77}, {"member": "the Al interstitial", "note": "At the interface its lowest form is Al on Cu and what that has displaced, which in r²SCAN is 0.00 eV under the lowest listed one with no antisite. In the perfect crystal its lowest form is Al on Cu and what that has displaced, which in r²SCAN is 0.69 eV under the lowest listed one with no antisite. For the Al interstitial, at the interface: its lowest form has an atom on another element's site, and might come apart. For the Al interstitial, in the perfect crystal: its lowest form has an atom on another element's site, and might come apart.", "r²SCAN": -0.61, "PBEsol": -0.6, "RPBE": -0.46}, {"member": "the Cu interstitial", "r²SCAN": 1.04, "PBEsol": 1.03, "RPBE": 0.87}], "agreement": {"margin": 0.05, "all methods": {"on_each_member's_sign": {"agree": 6, "disagree": 0}, "on_each_pair's_order": {"agree": 13, "disagree": 0, "too_close_to_tell": 2}}, "PBEsol against r²SCAN": {"on_each_member's_sign": {"agree": 6, "disagree": 0}, "on_each_pair's_order": {"agree": 13, "disagree": 0, "too_close_to_tell": 2}, "mean_difference": 0.0567, "mean_absolute_difference_as_percent_of_the_mean_size": 8.5, "mean_absolute_difference_in_changes_between_members_as_percent_of_their_mean_size": 9.3}, "RPBE against r²SCAN": {"on_each_member's_sign": {"agree": 6, "disagree": 0}, "on_each_pair's_order": {"agree": 13, "disagree": 0, "too_close_to_tell": 2}, "mean_difference": -0.0433, "mean_absolute_difference_as_percent_of_the_mean_size": 17.0, "mean_absolute_difference_in_changes_between_members_as_percent_of_their_mean_size": 22.0}}}, {"quantity": "activation energy of that mover's dilute flux in the easiest direction less the perfect crystal's, in eV (with the segregation energy counted)", "methods_and_checks": ["r²SCAN forms and saddles in the DFT code, from a learned potential's search, with the other methods as single points on those structures, scaled to their own lattices. They're at 0 K, with one defect in a small periodic cell. Each migration barrier counts from the lowest state in its own cell, so an interface that binds the mover can have a higher one than the crystal and still carry more. A migration barrier leaves out the cost of forming the defect. Antisites weren't sought beside a guest, while one of the host's own defects stands for any small group that was found with that atom less or more. Guests weren't tried inside the liner or cap. This sort missed its lab check, of activation energies along wires' interfaces. Differences between liners or caps were off by 0.39 eV, or 128% of their measured size. Real liners and caps are often amorphous, and ours are crystals."], "members": [{"member": "H as an interstitial", "r²SCAN": 0.55, "PBEsol": 0.59, "RPBE": 0.49}, {"member": "C as an interstitial", "note": "For C as an interstitial, at the interface: its lowest form also has Cu of the clean cell over 0.7 Å from any site, as when the guest pushes an atom aside or takes its place, or the other material flexes. ", "r²SCAN": 0.6, "PBEsol": 0.72, "RPBE": 0.48}, {"member": "N as an interstitial", "r²SCAN": 0.13, "PBEsol": 0.18, "RPBE": 0.15}, {"member": "O as an interstitial", "r²SCAN": 0.46, "PBEsol": 0.41, "RPBE": 0.48}, {"member": "the Al interstitial", "note": "At the interface its lowest form is Al on Cu and what that has displaced, which in r²SCAN is 0.00 eV under the lowest listed one with no antisite. In the perfect crystal its lowest form is Al on Cu and what that has displaced, which in r²SCAN is 0.69 eV under the lowest listed one with no antisite. For the Al interstitial, at the interface: its lowest form has an atom on another element's site, and might come apart. For the Al interstitial, in the perfect crystal: its lowest form has an atom on another element's site, and might come apart.", "r²SCAN": -1.65, "PBEsol": -1.66, "RPBE": -1.43}, {"member": "the Cu interstitial", "r²SCAN": -0.5, "PBEsol": -0.47, "RPBE": -0.48}], "agreement": {"margin": 0.05, "all methods": {"on_each_member's_sign": {"agree": 6, "disagree": 0}, "on_each_pair's_order": {"agree": 12, "disagree": 0, "too_close_to_tell": 3}}, "PBEsol against r²SCAN": {"on_each_member's_sign": {"agree": 6, "disagree": 0}, "on_each_pair's_order": {"agree": 14, "disagree": 0, "too_close_to_tell": 1}, "mean_difference": 0.03, "mean_absolute_difference_as_percent_of_the_mean_size": 7.7, "mean_absolute_difference_in_changes_between_members_as_percent_of_their_mean_size": 7.1}, "RPBE against r²SCAN": {"on_each_member's_sign": {"agree": 6, "disagree": 0}, "on_each_pair's_order": {"agree": 12, "disagree": 0, "too_close_to_tell": 3}, "mean_difference": 0.0167, "mean_absolute_difference_as_percent_of_the_mean_size": 11.8, "mean_absolute_difference_in_changes_between_members_as_percent_of_their_mean_size": 13.2}}}]}